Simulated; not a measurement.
{"material": "CuAl2", "structure_type": "θ phase", "space_group": "I4/mcm (140)", "method": "Plane-wave PAW DFT, on a perfect, fully ordered crystal. r²SCAN, PBEsol and RPBE each relaxed it at 0 K within its space group, and searched its primitive cell for a lower electronic or magnetic state. Each keeps its own lattice. The main method is r²SCAN, whose lattice and moments any further method takes, with no such search. Spin–orbit coupling is left out unless it's named. The values are thermal means at 295 K over the interpolated bands' Fermi surface, of both spins. ρλ is the resistivity times the mean free path if every state has the same path, and at equal specularity and reflection a lower one usually means that walls and grain boundaries cost less. Its mean is that of the mean conductivity. The ballistic conductance is per area of the named plane. Sheets are counted in the double-zone scheme where the space group sticks bands together. A separate HSE06 run did search for a lower state, and the doubts give its result. These values have no lab check of their own.", "conventional_cell_by_method": {"r²SCAN": {"a_A": 6.0014, "c_A": 4.7997}, "PBEsol": {"a_A": 6.0002, "c_A": 4.817}, "RPBE": {"a_A": 6.1073, "c_A": 4.9126}}, "primitive_cell_in_r²SCAN": {"vectors_A": [[-3.0007, 3.0007, 2.3999], [3.0007, -3.0007, 2.3999], [3.0007, 3.0007, -2.3999]], "fractional_sites": [["Cu", 0.25, 0.25, 0.0], ["Cu", 0.75, 0.75, 0.0], ["Al", 0.6592, 0.1592, 0.8185], ["Al", 0.3408, 0.8408, 0.1815], ["Al", 0.1592, 0.3408, 0.5], ["Al", 0.8408, 0.6592, 0.5]]}, "by_method": {"r²SCAN": {"rho_lambda_1e-16_ohm_m2": {"along a": 8.41, "along c": 6.84, "mean": 7.81}, "ballistic_conductance_1e15_S_m2": {"(001)": 1.1, "(100)": 0.932, "(110)": 0.895, "(101)": 0.978, "(111)": 0.971, "mean over all planes": 0.96}, "area_of_both_spins_per_A2": 39.1, "mean_speed_1e5_m_s": 12.1, "states_per_eV_and_atom": 0.313}, "PBEsol": {"rho_lambda_1e-16_ohm_m2": {"along a": 8.13, "along c": 6.58, "mean": 7.54}, "ballistic_conductance_1e15_S_m2": {"(001)": 1.14, "(100)": 0.964, "(110)": 0.921, "(101)": 1.02, "(111)": 1.01, "mean over all planes": 0.995}, "area_of_both_spins_per_A2": 40.6, "mean_speed_1e5_m_s": 11.8, "states_per_eV_and_atom": 0.329}, "RPBE": {"rho_lambda_1e-16_ohm_m2": {"along a": 8.26, "along c": 6.53, "mean": 7.59}, "ballistic_conductance_1e15_S_m2": {"(001)": 1.14, "(100)": 0.953, "(110)": 0.903, "(101)": 1.01, "(111)": 1.0, "mean over all planes": 0.988}, "area_of_both_spins_per_A2": 40.3, "mean_speed_1e5_m_s": 12.0, "states_per_eV_and_atom": 0.338}, "r²SCAN with spin–orbit coupling": {"rho_lambda_1e-16_ohm_m2": {"along a": 8.43, "along c": 6.83, "mean": 7.82}, "ballistic_conductance_1e15_S_m2": {"(001)": 1.1, "(100)": 0.931, "(110)": 0.892, "(101)": 0.977, "(111)": 0.97, "mean over all planes": 0.959}, "area_of_both_spins_per_A2": 39.1, "mean_speed_1e5_m_s": 12.1, "states_per_eV_and_atom": 0.313}, "LAK": {"rho_lambda_1e-16_ohm_m2": {"along a": 8.56, "along c": 6.99, "mean": 7.97}, "ballistic_conductance_1e15_S_m2": {"(001)": 1.08, "(100)": 0.915, "(110)": 0.88, "(101)": 0.958, "(111)": 0.951, "mean over all planes": 0.941}, "area_of_both_spins_per_A2": 38.4, "mean_speed_1e5_m_s": 12.1, "states_per_eV_and_atom": 0.309}, "TASK": {"rho_lambda_1e-16_ohm_m2": {"along a": 9.04, "along c": 7.36, "mean": 8.4}, "ballistic_conductance_1e15_S_m2": {"(001)": 1.02, "(100)": 0.864, "(110)": 0.833, "(101)": 0.908, "(111)": 0.903, "mean over all planes": 0.893}, "area_of_both_spins_per_A2": 36.4, "mean_speed_1e5_m_s": 12.3, "states_per_eV_and_atom": 0.293}, "HSE06": {"rho_lambda_1e-16_ohm_m2": {"along a": 8.29, "along c": 6.74, "mean": 7.7}, "ballistic_conductance_1e15_S_m2": {"(001)": 1.12, "(100)": 0.948, "(110)": 0.903, "(101)": 0.992, "(111)": 0.985, "mean over all planes": 0.974}, "area_of_both_spins_per_A2": 39.7, "mean_speed_1e5_m_s": 13.8, "states_per_eV_and_atom": 0.278}}, "mean_rho_lambda": {"range_across_methods_as_percent_of_their_mean": 11.0, "over_copper's_in_the_same_functional": {"r²SCAN": 1.19, "PBEsol": 1.16, "RPBE": 1.1, "r²SCAN with spin–orbit coupling": 1.19, "LAK": 1.21, "TASK": 1.28, "HSE06": 1.17}}, "sheets_in_r²SCAN_at_0_K_with_at_least_1_percent_of_the_area": [{"copies": 1, "form": "open", "percent_of_the_area": 56.0, "mean_speed_1e5_m_s": 13.3}, {"copies": 1, "form": "open", "percent_of_the_area": 35.0, "mean_speed_1e5_m_s": 10.5}, {"copies": 1, "form": "closed, around electrons", "percent_of_the_area": 4.6, "mean_speed_1e5_m_s": 8.93}, {"copies": 2, "form": "closed, around holes", "percent_of_the_area": 3.2, "mean_speed_1e5_m_s": 11.6}, {"copies": 2, "form": "closed, around holes", "percent_of_the_area": 1.3, "mean_speed_1e5_m_s": 11.2}], "percent_of_the_projected_states_within_0.1_eV_of_the_Fermi_level_in_r²SCAN": {"Cu s": 4, "Cu p": 4, "Cu d": 11, "Al s": 23, "Al p": 56, "Al d": 2}, "notes_on_the_results": {"doubts": ["In HSE06 the program warned of a possible lower state, with a gap or unpaired spins, though true metals can get that warning too. A search of the primitive cell found none."]}, "run_times": ["r²SCAN relaxation of the crystal, with a search for lower electronic states, in the DFT code (6 atoms): 178 s on 16 vCPUs (AMD EPYC).", "PBEsol relaxation of the crystal, with a search for lower electronic states, in the DFT code (6 atoms): 71 s on 32 vCPUs (AMD EPYC).", "RPBE relaxation of the crystal, with a search for lower electronic states, in the DFT code (6 atoms): 65 s on 32 vCPUs (AMD EPYC).", "r²SCAN Fermi surface, in the DFT code (6 atoms): 12 s on 16 vCPUs (AMD EPYC).", "PBEsol Fermi surface, in the DFT code (6 atoms): 6 s on 16 vCPUs (AMD EPYC).", "RPBE Fermi surface, in the DFT code (6 atoms): 11 s on 16 vCPUs (AMD EPYC).", "r²SCAN with spin–orbit coupling Fermi surface, in the DFT code (6 atoms): 27 s on 16 vCPUs (AMD EPYC).", "LAK Fermi surface, in the DFT code (6 atoms): 11 s on 16 vCPUs (AMD EPYC).", "TASK Fermi surface, in the DFT code (6 atoms): 8 s on 16 vCPUs (AMD EPYC).", "HSE06 Fermi surface, in the DFT code (6 atoms): 20 s on 16 vCPUs (AMD EPYC).", "HSE06 Fermi surface after a search for lower electronic states, in the DFT code (6 atoms): 135 s on 16 vCPUs (Intel Xeon)."]}